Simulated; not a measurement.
{"material": "Cmce LaOS(201) on Cmcm SnSe(010)", "family": "junctions of semiconductors and insulators", "design": {"substrate": "SnSe Cmcm", "film": "LaOS", "fit": 1}, "method": "One abrupt interface between two stoichiometric slabs in vacuum, at 0 K, with the film strained to the substrate. Each crystal was relaxed beforehand in r²SCAN+rVV10 in VASP. The learned potential PET-MAD ranked its faces and endings, and with D3 chose the arrangement, and but for a ferromagnet set the film's thinning and inner displacements and each slab's far face, which DFT holds as they are. r²SCAN+rVV10 in our DFT code (PAW, 480 eV, dipole correction) relaxed up to 6 Å on each side of the interface, and the same atoms of each slab alone, for up to three pairs of endings. The values are those of the pair with the highest work of separation less what its two cuts cost in the potential. Band edges are those of the unstrained bulk crystals in HSE06, plus any spin–orbit shift from r²SCAN in VASP, lined up by the atoms' potentials in each slab's middle, and followed to the interface along any field there.", "check_against_measurements": {"summary": "The valence offsets were compared with published measurements on 103 pairs, whatever face was measured, and the conduction offsets on 40, many of them derived from measured gaps. They were 0.91 and 0.93 eV off (root mean square). Half of the valence offsets were within 0.38 eV, but 19 missed by over 1 eV, and the worst by 3.9 eV. Sorted afterwards, those with a face that is said to be made neutral by a partly filled plane, or with a warning of a field, did no better than predicting no change, and those with a gap of over 6 eV were about 1.2 eV off. The work and the dipole are unchecked. About a fifth of the library was added after this comparison: most of its magnets, ordered alloys and semimetals, every crystal of over 24 atoms, and those with Pr, Nd or a noble gas.", "properties": {"valence offset": {"bar": "missed, with a mean error in a change of 0.92 eV, against a bar of 0.35 and 1.76 for predicting no change", "least_change_taken_as_resolved": "0.95 eV"}, "conduction offset": {"bar": "missed, with a mean error in a change of 0.70 eV, against a bar of 0.35 and 1.42 for predicting no change", "least_change_taken_as_resolved": "0.95 eV"}}}, "known_limit": "An outer plane is only partly filled on LaOS(201) (which keeps O of a plane of O₂). Such a face's bare levels may be far from a real surface's, and so may the line-up where the crystals hardly bond. The comparison with measurements didn't count these among its partly filled polar planes. Our DFT code often warns that a k-mesh, which is shifted off Γ, lacks the crystal's symmetry. For 107 bulk crystals with that warning, the HSE06 gaps were within 0.1 eV of VASP's. Its effect on the slabs is untested.", "warnings": ["Nothing tests whether the two crystals would react, or whether this interface could be grown. Other faces, endings or oxygen contents can give very different values."], "substrate": {"formula": "SnSe", "space_group": "Cmcm", "lattice_lengths_A": [4.255, 11.738, 4.228], "face": "(010)", "cells_in_the_ending": 1, "outer_planes_before_relaxing": "SnSe, SnSe at 2.8 Å", "hse06_gap_eV": 0.49, "spin_orbit_coupling_included": true, "bare_ionisation_energy_eV": 4.44, "bare_electron_affinity_eV": 3.95}, "film": {"formula": "LaOS", "space_group": "Cmce", "lattice_lengths_A": [13.189, 5.927, 5.923], "face": "(201)", "cells_in_the_ending": 1, "outer_planes_before_relaxing": "O, LaS at 0.4 Å, LaS at 1.8 Å, O₂ at 2.2 Å", "hse06_gap_eV": 2.51, "spin_orbit_coupling_included": true, "bare_ionisation_energy_eV": 4.7, "bare_electron_affinity_eV": 2.19}, "fit": "1 cell of LaOS(201) on 3 of SnSe(010), with [010] along [101], in 54.0 Å² and 102 atoms; the film is strained by +1.7% and +1.0% in the plane and −1.5% along its normal", "values": {"valence_offset_eV": -1.02, "conduction_offset_eV": 1.0, "work_of_separation_J_per_m2": 0.57, "shortest_distance_across_A": 2.14, "interface_dipole_eV": -0.76, "alignment": "straddling (type I), with the lower conduction edge in SnSe and the higher valence edge in SnSe"}, "standard_errors": {}, "definitions": {"valence_offset_eV": "The film's valence edge less the substrate's.", "conduction_offset_eV": "The film's conduction edge less the substrate's.", "work_of_separation_J_per_m2": "The energy to part the interface into two relaxed slabs, with the film still strained.", "shortest_distance_across_A": "The shortest distance between an atom of the substrate and one of the film.", "interface_dipole_eV": "How far joining raises the film's levels against the substrate's, from where a common vacuum level puts them."}, "search": ["the learned potential PET-MAD, with D3's dispersion, relaxed 32 placings, and has a work of separation of 0.58 J/m² for this one", "SnSe ends, before relaxing and in one cell of its face, in SnSe, SnSe at 2.8 Å", "LaOS ends, before relaxing and in one cell of its face, in O, LaS at 0.4 Å, LaS at 1.8 Å, O₂ at 2.2 Å"], "other_endings": [], "bonding": "shortest distance across 2.14 Å (O–Sn, the film's atom first); contacts within 1.17 times their covalent radii and 0.7 Å of both atoms' shortest: O–Sn 1.9 per nm² at 2.14 Å, La–Se 3.7 per nm² at 3.21–3.32 Å, La–Sn 1.9 per nm² at 3.38 Å", "structure": {"cell_A": [[4.228, 4.255, 0.0], [-8.457, 4.255, 0.0], [0.0, 0.0, 56.0]], "symbols": "Sn Se Se Sn Sn Se Se Sn Sn Se Se Sn Sn Se Se Sn Sn Se Se Sn Sn Se Se Sn Sn Se Se Sn Sn Se Se Sn Sn Se Se Sn Sn Se Se Sn Sn Se Se Sn Sn Se Se Sn O La S S La O O La S S La O O La S S La O O La S S La O O La S S La O O La S S La O O La S S La O O La S S La O O La S S La O", "substrate_atoms": 48, "positions_from_the_learned_potential_A": [[-3.31, 4.09, 6.85], [-1.04, 6.31, 7.1], [-3.16, 4.18, 9.55], [-1.21, 6.19, 9.8], [-3.17, 6.38, 12.79], [-1.06, 4.26, 13.03], [-3.17, 6.38, 15.49], [-1.06, 4.26, 15.74], [-3.17, 4.26, 18.66], [-1.06, 6.38, 18.9], [-3.17, 4.26, 21.36], [-1.06, 6.38, 21.61], [-3.53, 6.86, 24.76], [-5.65, 4.34, 24.6], [-3.42, 6.57, 27.63], [-1.45, 4.26, 27.49], [-7.54, 4.09, 6.85], [-5.26, 6.31, 7.1], [-7.38, 4.18, 9.55], [-5.44, 6.19, 9.8], [1.06, 2.13, 12.79], [-5.29, 4.26, 13.03], [1.06, 2.13, 15.49], [-5.29, 4.26, 15.74], [-7.4, 4.26, 18.66], [-5.29, 6.38, 18.9], [-7.4, 4.26, 21.36], [-5.29, 6.38, 21.61], [0.67, 2.37, 24.62], [3.01, 4.59, 24.94], [0.86, 2.5, 27.38], [-5.61, 4.75, 27.63], [0.92, 4.09, 6.85], [-1.04, 2.06, 7.1], [1.07, 4.18, 9.55], [-1.21, 1.94, 9.8], [-3.17, 2.13, 12.79], [3.17, 4.26, 13.03], [-3.17, 2.13, 15.49], [3.17, 4.26, 15.74], [1.06, 4.26, 18.66], [-1.06, 2.13, 18.9], [1.06, 4.26, 21.36], [-1.06, 2.13, 21.61], [-3.72, 2.41, 24.57], [-1.31, 4.44, 24.88], [-3.42, 2.38, 27.4], [2.76, 4.52, 27.76], [-4.0, 7.12, 49.15], [2.35, 2.77, 48.8], [-0.24, 4.21, 48.74], [-0.01, 5.98, 47.63], [-2.86, 7.59, 47.35], [3.16, 3.83, 46.97], [1.27, 1.5, 47.19], [-1.23, 2.01, 46.72], [-2.85, 4.66, 46.43], [-4.65, 4.28, 45.4], [2.15, 2.79, 45.11], [1.92, 5.24, 44.85], [-0.18, 3.06, 44.92], [-0.5, 5.47, 44.58], [-3.24, 7.13, 44.33], [-7.16, 4.69, 43.27], [-1.38, 2.08, 43.0], [-3.78, 2.32, 42.7], [-1.67, 4.44, 42.7], [-4.03, 4.75, 42.39], [2.76, 3.21, 42.14], [0.98, 2.91, 41.08], [-0.68, 5.63, 40.83], [-5.16, 3.8, 40.53], [-3.04, 5.93, 40.53], [-7.56, 4.04, 40.23], [-1.79, 1.44, 39.95], [-1.53, 3.28, 38.93], [-4.22, 4.93, 38.66], [-6.61, 5.17, 38.36], [-4.5, 7.29, 38.36], [1.59, 3.34, 38.05], [-0.07, 6.06, 37.8], [-1.85, 5.76, 36.74], [-7.74, 4.22, 36.49], [0.47, 2.39, 36.19], [2.59, 4.52, 36.19], [-1.93, 2.64, 35.89], [-4.62, 4.29, 35.61], [-4.32, 6.1, 34.56], [1.43, 3.53, 34.3], [-1.02, 3.79, 34.0], [-3.08, 1.63, 34.0], [-1.25, 6.19, 33.75], [-7.13, 4.65, 33.46], [3.8, 4.29, 32.34], [-2.07, 2.78, 32.17], [-2.41, 5.31, 31.71], [-4.45, 3.15, 31.97], [-4.86, 5.5, 31.62], [0.89, 2.97, 31.27], [1.21, 4.81, 30.3], [-1.21, 6.44, 30.07], [-5.49, 4.46, 29.73]], "relaxed_positions_A": [[-3.31, 4.09, 6.85], [-1.04, 6.31, 7.1], [-3.16, 4.18, 9.55], [-1.21, 6.19, 9.8], [-3.17, 6.38, 12.79], [-1.06, 4.26, 13.03], [-3.17, 6.38, 15.49], [-1.06, 4.26, 15.74], [-3.17, 4.26, 18.66], [-1.06, 6.38, 18.9], [-3.17, 4.26, 21.36], [-1.06, 6.38, 21.61], [-3.42, 6.81, 24.78], [-5.55, 4.33, 24.54], [-3.32, 6.63, 27.66], [-1.34, 4.19, 27.5], [-7.54, 4.09, 6.85], [-5.26, 6.31, 7.1], [-7.38, 4.18, 9.55], [-5.44, 6.19, 9.8], [1.06, 2.13, 12.79], [-5.29, 4.26, 13.03], [1.06, 2.13, 15.49], [-5.29, 4.26, 15.74], [-7.4, 4.26, 18.66], [-5.29, 6.38, 18.9], [-7.4, 4.26, 21.36], [-5.29, 6.38, 21.61], [0.74, 2.31, 24.61], [3.05, 4.52, 24.89], [0.89, 2.43, 27.38], [-5.5, 4.7, 27.6], [0.92, 4.09, 6.85], [-1.04, 2.06, 7.1], [1.07, 4.18, 9.55], [-1.21, 1.94, 9.8], [-3.17, 2.13, 12.79], [3.17, 4.26, 13.03], [-3.17, 2.13, 15.49], [3.17, 4.26, 15.74], [1.06, 4.26, 18.66], [-1.06, 2.13, 18.9], [1.06, 4.26, 21.36], [-1.06, 2.13, 21.61], [-3.63, 2.37, 24.57], [-1.24, 4.42, 24.88], [-3.38, 2.38, 27.42], [2.81, 4.46, 27.7], [-3.98, 7.12, 49.17], [2.37, 2.76, 48.83], [-0.21, 4.2, 48.77], [0.02, 5.98, 47.66], [-2.83, 7.58, 47.37], [3.18, 3.83, 47.0], [1.3, 1.49, 47.22], [-1.2, 2.0, 46.75], [-2.82, 4.66, 46.46], [-4.63, 4.28, 45.42], [2.18, 2.79, 45.14], [1.95, 5.23, 44.87], [-0.15, 3.06, 44.95], [-0.47, 5.47, 44.61], [-3.21, 7.13, 44.36], [-7.13, 4.68, 43.3], [-1.36, 2.07, 43.02], [-3.76, 2.32, 42.72], [-1.65, 4.44, 42.72], [-4.01, 4.74, 42.42], [2.79, 3.21, 42.17], [1.01, 2.91, 41.1], [-0.65, 5.62, 40.86], [-5.13, 3.79, 40.56], [-3.01, 5.93, 40.56], [-7.53, 4.04, 40.25], [-1.76, 1.43, 39.97], [-1.51, 3.28, 38.96], [-4.19, 4.92, 38.68], [-6.59, 5.17, 38.38], [-4.48, 7.29, 38.38], [1.62, 3.34, 38.08], [-0.04, 6.06, 37.83], [-1.82, 5.76, 36.76], [-7.71, 4.22, 36.52], [0.49, 2.39, 36.22], [2.61, 4.52, 36.22], [-1.91, 2.63, 35.91], [-4.59, 4.28, 35.63], [-4.29, 6.08, 34.59], [1.45, 3.52, 34.32], [-0.99, 3.78, 34.03], [-3.06, 1.63, 34.03], [-1.22, 6.18, 33.74], [-7.11, 4.64, 33.48], [3.82, 4.27, 32.37], [-2.05, 2.77, 32.19], [-2.38, 5.28, 31.7], [-4.42, 3.14, 31.97], [-4.82, 5.47, 31.6], [0.93, 2.96, 31.3], [1.23, 4.78, 30.31], [-1.18, 6.41, 30.04], [-5.43, 4.43, 29.72]], "largest_force_eV_per_A": 0.024}, "run_times": ["structure search with the learned potential PET-MAD and D3 (102 atoms): 168 s on 16 vCPUs (AMD EPYC).", "r²SCAN+rVV10 potentials and edges of a bulk crystal in our DFT code, 2 runs (4 to 12 atoms): 6 to 8 s each on 16 vCPUs (AMD EPYC).", "HSE06 band edges of a bulk crystal in our DFT code, 2 runs (4 to 12 atoms): 9 to 12 s each on 16 vCPUs (AMD EPYC).", "r²SCAN+rVV10 relaxation of a slab in our DFT code, 3 runs (48 to 102 atoms): 50 to 622 s each on 16 vCPUs (AMD EPYC, Intel Xeon).", "r²SCAN+rVV10 single point of a slab in our DFT code, 3 runs (48 to 102 atoms): 50 to 187 s each on 16 vCPUs (AMD EPYC)."]}